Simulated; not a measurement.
{"formula": "La2RhGe3", "space_group": "Pmm2", "property": "Bader charges", "method": {"name": "r²SCAN, with Bader's analysis of the density", "program": "our DFT code", "known_error": "In our tests on over 100 crystals, our DFT code's and VASP's mean charges of an element differed by 0.01 e in the median, and by about 0.3 e at most, in perchlorates, where our DFT code's match a calculation with all the electrons."}, "notes": ["Sites are numbered by element in the order of the structure's list, and are given only where an element's atoms differ by 0.05 e or more.", "A Bader charge is not an oxidation state: in a salt it's usually smaller, and in an alloy it also counts how the atoms share the space.", "Our own script averages the atoms' charges, and gives any maximum of the density on a bond between two like atoms of a non-metal or metalloid to those atoms.", "Electrons between the atoms, as in an electride, count as an atom's unless the density has a maximum there."], "structure": {"cell": {"a": 4.303, "b": 4.337, "c": 7.404}, "sites": [["La", "1a", 0, 0, 0], ["La", "1b", 0, 0.5, 0.4845], ["Rh", "1c", 0.5, 0, 0.318], ["Ge", "1c", 0.5, 0, 0.6468], ["Ge", "1d", 0.5, 0.5, 0.164], ["Ge", "1d", 0.5, 0.5, 0.8263]], "relaxed_in": "r²SCAN", "starting_structure": "a guess, made by putting other elements into another crystal's structure, and relaxing or resizing it with learned potentials"}, "values": {"mean_charges_e": {"La": 1.55, "Rh": -1.06, "Ge": -0.68}, "charges_of_unlike_sites_e": {"Ge1": -0.64, "Ge2": -0.61, "Ge3": -0.79}, "mean_basin_volumes_Å3": {"La": 22.5, "Rh": 23.7, "Ge": 23.2}}, "ground_state": {"method": "r²SCAN", "program": "our DFT code", "energy_above_hull_meV_per_atom": 48, "magnetic_order": "none"}, "notes_on_the_results": {"notes": ["The remaining notes are on the crystal's structure and ground state.", "The crystal lies 48 meV per atom above another structure of this formula, one built by analogy with a form of La₂RhSi₃, in space group P6/mmm."]}, "run_times": {"this_property": ["Our DFT code, r²SCAN single point with Bader charges (6 atoms, 640 k-points): 56 s on 4 vCPUs (Intel Xeon)."]}}